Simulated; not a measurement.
{"property": "local vibrational modes of a defect", "host": "4H-SiC", "formula": "SiC", "defect": "Be on a site of Si paired with an interstitial F", "symbol": "Be_Si–F_i", "charge": "-1", "space_group_of_the_host": "P6_3mc", "series": ["Local modes of an interstitial F paired with another defect, in 4H-SiC", "Local modes of Be_Si–F_i in 4H-SiC, by charge", "Local modes of Be_Si–F_i(-1) across hosts"], "method": "Every value is calculated by DFT, and not measured, in the plane-wave PAW program VASP 6.6.1, and is in the meta-GGA r²SCAN unless it's under another method's name. The cell has 96 sites, on the lattice of r²SCAN in our DFT code, with one mean-value k-point, a cutoff of 500 eV and the PAW files Be, C_GW_new, F_GW_new and Si. Its charge has a uniform background, and its forces no correction for that. Each run began with a rough one in PBEsol, from neutral atoms, whose mismatch in charge can set off a BRMIX warning there. The form and spin that it starts from were the lowest at this charge in HSE06, in a search of many sites, shapes and spins in our DFT code, on an earlier build, in which this charge is stable for some Fermi levels. That leaves out states whose carrier spreads into the host's bands. Such a search misses a lower form in about 4% of cases. r²SCAN relaxed that start, and moved each light atom (F#2 and Be#1) by ±0.02 Å along three axes. The other force constants began as the perfect supercell's in r²SCAN, with guessed springs for new bonds. Those that a local mode needs were then calculated, by further moves along it, until at least 95% of it lay along calculated moves. That analysis is by our own code. To compare methods, the screened hybrid HSE06 and the GGAs PBEsol and RPBE were each set to relax the defect in that cell, and to move it there along the highest of those modes, up to three (only the highest of a degenerate set), allowing for a small change in their shape. All keep that one lattice. Each method's own would change its values. There is no dispersion term, spin–orbit coupling, temperature or zero-point expansion of the lattice.", "lab_check": "For modes of heavier atoms, r²SCAN passed a check against 45 measured lines in semiconductors, with none in an oxide. It found no mode for one. Its harmonic values of the rest were 2.0% off on average and 9% at worst, and its changes between defects in one host were 8% off, with the right sign in 269 of the 270 that were over 3%. HSE06 was about 2% off, and PBEsol and RPBE 3 to 4% too low. Over both H and heavier atoms, 45 isotope shifts were 4.6% off. Most of the measured lines were read in abstracts, reviews and tables, and no mode in a gap of the host's bands was among them.", "known_error": "In 95 defects in oxides, nitrides and other crystals with wide gaps, a cell of about twice this size changed local modes by 0.5% on average and 2.6% at most, but for one that relaxed otherwise. A 2×2×2 k-mesh changed those of about 120 defects by 0.2% on average and 3% at most. Harder PAW files at 950 eV changed 115 defects' modes by 0.5% on average and 7% at most. Moving every atom changed three defects' by at most 0.2%. A mode near a band's edge can count as local in one cell and not in another, and one can be missed if it's weakly localised, above all in a gap, or if it lies mostly on a displaced neighbour. Under 1,000 cm⁻¹ HSE06's values, which come from its forces, are now and then rough. ", "definitions": "A local mode here lies outside the perfect crystal's phonon bands (over 1% above their top, or in a gap and 2.5% clear of them), and has at least 30% of its kinetic energy on the light atoms and their neighbours. The defect's other atoms may have modes of their own, which are given apart, and only where they were calculated and lie over 2% above the bands. The point group is that of the atoms within about 3 Å of the defect, to 0.05 Å. Modes that it makes degenerate are given as one, at their mean, since the cell's shape and its k-points can split them, and can lower the point group too. Wavenumbers are harmonic unless they're called anharmonic, and are for each element's commonest isotope. Whether a mode shows in infrared absorption or Raman scattering isn't calculated. A light atom's force constants and own wavenumbers are with every other atom held, along its three principal axes, and aren't lines of a spectrum. Its quartiles are those of the wavenumbers among which its kinetic energy along that axis is shared once all atoms move. Inside the host's bands these are rough, since they rest mostly on the perfect crystal's force constants, and are no sharp lines. A small v is a vacancy.", "notes": ["PBEsol has no value for a mode that may mix strongly with others in that method, or that it found unstable.", "RPBE has no value for a mode that may mix strongly with others in that method, or that it found unstable."], "structure_in_r²SCAN": {"shape": "One Be lies 0.53 Å from a 4-fold site of Si, with 1 F at 1.54 Å and 3 C at 1.80 to 1.87 Å. One F lies between the sites, with 1 C at 1.45 Å and 1 Be at 1.54 Å. Those two atoms are 1.54 Å apart.", "point_group": "C1", "atoms_Å": {"Be#1": "0.000 0.000 0.000", "F#2": "0.253 -0.309 1.485", "C#3": "0.014 -0.003 2.879", "C#4": "-1.562 0.891 -0.147", "C#5": "1.589 0.914 -0.195", "C#6": "-0.004 -1.854 -0.234"}, "largest_force_left_eV/Å": 0.01}, "electrons_in_r²SCAN": {"net_spin_μB": 0, "least_gap_within_one_spin_at_the_k_point_eV": 2.71, "energies_of_other_net_spins_above_it_unrelaxed_eV": {"2 μB": 2.8}}, "top_of_the_host's_phonon_bands_in_r²SCAN": "956 cm⁻¹, from the force constants of a perfect cell of 160 sites. Those lack the long-range field of the longest longitudinal optical waves, which may lie higher, or in a gap. Without that field a gap among the optical bands can also close, and a mode in it then isn't listed.", "local_modes": [{"r²SCAN_wavenumber_cm⁻¹": 994, "degeneracy": 1, "lies": "4% above the host's phonon bands, but so near them that the longest longitudinal optical waves, which the cell lacks, may reach it", "motion": "It mainly stretches C#3–F#2.", "shares_of_its_kinetic_energy": {"F#2": 0.4, "C#3": 0.28, "C#6": 0.12, "Be#1": 0.04, "C#5": 0.02}, "moves_for_a_longest_of_1": {"Be#1": "0.14 -0.16 0.37", "F#2": "0.05 -0.07 -0.95", "C#3": "-0.31 0.35 0.88", "C#4": "0.00 0.01 0.11", "C#5": "-0.06 -0.06 0.28", "C#6": "0.03 0.10 0.66"}, "changes_of_bonds_with_those_moves": {"F#2–C#3": 1.92, "Be#1–F#2": -1.31, "Be#1–C#4": 0.23, "Be#1–C#5": -0.11, "Be#1–C#6": -0.29}, "direction_of_F#2's_move": "5° from the c axis", "isotopes_in_r²SCAN": [{"change": "¹³C in place of ¹²C at C#3", "wavenumber_cm⁻¹": 985, "shift_cm⁻¹": -8.4}], "by_method_cm⁻¹": {"r²SCAN": 994, "HSE06": 1042, "PBEsol": 974, "RPBE": 951}, "methods'_range_as_%_of_their_mean": 9.2}, {"r²SCAN_wavenumber_cm⁻¹": 976, "degeneracy": 1, "lies": "2% above the host's phonon bands, but so near them that the longest longitudinal optical waves, which the cell lacks, may reach it", "shares_of_its_kinetic_energy": {"C#6": 0.36, "C#5": 0.08, "Be#1": 0.07, "F#2": 0.06, "C#3": 0.05, "C#4": 0.03}, "moves_for_a_longest_of_1": {"Be#1": "-0.09 0.12 -0.47", "F#2": "0.00 -0.02 0.32", "C#3": "0.12 -0.19 -0.28", "C#4": "-0.10 0.02 0.25", "C#5": "0.17 0.08 0.44", "C#6": "-0.01 -0.26 0.97"}, "changes_of_bonds_with_those_moves": {"F#2–C#3": -0.64, "Be#1–F#2": 0.81, "Be#1–C#5": 0.12, "Be#1–C#6": 0.19}, "isotopes_in_r²SCAN": [{"change": "¹³C in place of ¹²C at C#6", "no_value": "It then mixes with other modes, or no longer counts as local."}], "by_method_cm⁻¹": {"r²SCAN": 976, "HSE06": 983, "PBEsol": 957, "RPBE": 975}, "methods'_range_as_%_of_their_mean": 2.6}, {"r²SCAN_wavenumber_cm⁻¹": 713, "degeneracy": 1, "lies": "in the gap between the host's phonon bands, from 627 to 740 cm⁻¹", "shares_of_its_kinetic_energy": {"C#4": 0.35, "Be#1": 0.24, "C#5": 0.1, "C#3": 0.03}, "moves_for_a_longest_of_1": {"Be#1": "0.74 -0.05 -0.63", "F#2": "0.13 -0.05 0.05", "C#3": "0.01 -0.06 0.29", "C#4": "-0.73 0.44 -0.52", "C#5": "-0.45 -0.27 0.13", "C#6": "0.11 -0.10 -0.03"}, "changes_of_bonds_with_those_moves": {"F#2–C#3": 0.24, "Be#1–F#2": 0.56, "Be#1–C#4": 1.51, "Be#1–C#5": -1.21}, "direction_of_Be#1's_move": "50° from the c axis", "isotopes_in_r²SCAN": [{"change": "¹³C in place of ¹²C at C#4", "wavenumber_cm⁻¹": 707, "shift_cm⁻¹": -5.7}], "by_method_cm⁻¹": {"r²SCAN": 713, "HSE06": 723}, "methods'_range_as_%_of_their_mean": 1.5}, {"r²SCAN_wavenumber_cm⁻¹": 704, "degeneracy": 1, "lies": "in the gap between the host's phonon bands, from 627 to 740 cm⁻¹", "motion": "It's mostly a motion of other atoms, with under a tenth of its kinetic energy on F#2 and Be#1.", "shares_of_its_kinetic_energy": {"C#5": 0.46, "C#4": 0.08, "C#3": 0.05, "C#6": 0.04, "Be#1": 0.03}, "moves_for_a_longest_of_1": {"Be#1": "-0.26 -0.17 -0.05", "F#2": "-0.01 -0.08 -0.03", "C#3": "0.03 -0.06 0.32", "C#4": "-0.33 0.18 -0.15", "C#5": "0.86 0.42 -0.27", "C#6": "-0.02 -0.29 -0.06"}, "changes_of_bonds_with_those_moves": {"F#2–C#3": 0.33, "Be#1–C#4": 0.25, "Be#1–C#5": 1.29, "Be#1–C#6": 0.12}, "isotopes_in_r²SCAN": [{"change": "¹³C in place of ¹²C at C#5", "wavenumber_cm⁻¹": 693, "shift_cm⁻¹": -11.4}]}, {"r²SCAN_wavenumber_cm⁻¹": 690, "degeneracy": 1, "lies": "in the gap between the host's phonon bands, from 627 to 740 cm⁻¹", "motion": "It mainly stretches C#6–Be#1.", "shares_of_its_kinetic_energy": {"C#6": 0.58, "Be#1": 0.1, "C#5": 0.03}, "moves_for_a_longest_of_1": {"Be#1": "0.02 0.39 0.28", "F#2": "0.01 0.09 -0.02", "C#3": "0.00 -0.03 0.08", "C#4": "0.10 -0.05 0.08", "C#5": "-0.22 -0.08 0.07", "C#6": "0.06 -0.98 -0.18"}, "changes_of_bonds_with_those_moves": {"Be#1–F#2": -0.24, "Be#1–C#4": -0.28, "Be#1–C#5": -0.42, "Be#1–C#6": 1.42}, "isotopes_in_r²SCAN": [{"change": "¹³C in place of ¹²C at C#6", "wavenumber_cm⁻¹": 673, "shift_cm⁻¹": -16.3}]}], "light_atoms_in_r²SCAN": [{"atom": "F#2", "neighbours_Å": {"C#3": 1.447, "Be#1": 1.538}, "angle_between_them_°": 149, "principal_axes": [{"axis": "-0.03 0.05 1.00", "force_constant_eV/Å²": 42.0, "own_wavenumber_cm⁻¹": 775, "quartiles_cm⁻¹": [430, 870, 990]}, {"axis": "-0.55 0.83 -0.05", "force_constant_eV/Å²": 5.21, "own_wavenumber_cm⁻¹": 273, "quartiles_cm⁻¹": [180, 180, 260]}, {"axis": "0.83 0.55 0.00", "force_constant_eV/Å²": 1.34, "own_wavenumber_cm⁻¹": 139, "quartiles_cm⁻¹": [0, 0, 0]}]}, {"atom": "Be#1", "neighbours_Å": {"F#2": 1.538, "C#4": 1.804, "C#5": 1.844, "C#6": 1.869}, "principal_axes": [{"axis": "-0.28 0.27 -0.92", "force_constant_eV/Å²": 19.1, "own_wavenumber_cm⁻¹": 760, "quartiles_cm⁻¹": [740, 790, 820]}, {"axis": "0.89 -0.28 -0.35", "force_constant_eV/Å²": 12.0, "own_wavenumber_cm⁻¹": 602, "quartiles_cm⁻¹": [480, 610, 710]}, {"axis": "0.35 0.92 0.16", "force_constant_eV/Å²": 9.7, "own_wavenumber_cm⁻¹": 541, "quartiles_cm⁻¹": [440, 520, 600]}]}], "bonds_by_method_Å": {"F#2–C#3": {"r²SCAN": 1.447, "HSE06": 1.425, "PBEsol": 1.447, "RPBE": 1.459}, "Be#1–F#2": {"r²SCAN": 1.538, "HSE06": 1.538, "PBEsol": 1.553, "RPBE": 1.559}}, "host_crystal": {"primitive_cell_Å": ["3.0779 0.0000 0.0000", "-1.5390 2.6655 0.0000", "0.0000 0.0000 10.0772"], "supercell_matrices": {"96 sites": [[4, 2, 0], [-2, 2, 0], [1, 2, 1]]}}, "run_times": ["r²SCAN relaxation, force constants and local modes, in VASP, in the small cell (97 atoms): 3,389 s on 16 vCPUs (AMD EPYC).", "HSE06 relaxation and displacements, in VASP, in the small cell (97 atoms): 1,434 s on 32 vCPUs (AMD EPYC).", "PBEsol relaxation and displacements, in VASP, in the small cell (97 atoms): 557 s on 16 vCPUs (Intel Xeon).", "RPBE relaxation and displacements, in VASP, in the small cell (97 atoms): 401 s on 16 vCPUs (Intel Xeon).", "r²SCAN single point at another spin, in VASP, in the small cell (97 atoms): 124 s on 16 vCPUs (AMD EPYC)."]}